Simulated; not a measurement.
{"formula": "Sr2V2O7", "space_group": "P-1", "property": "Bader charges", "method": {"name": "r²SCAN, with Bader's analysis of the density", "program": "our DFT code", "known_error": "In our tests on over 100 crystals, our DFT code's and VASP's mean charges of an element differed by 0.01 e in the median, and by about 0.3 e at most, in perchlorates, where our DFT code's match a calculation with all the electrons."}, "notes": ["Sites are numbered by element in the order of the structure's list, and are given only where an element's atoms differ by 0.05 e or more.", "A Bader charge is not an oxidation state: in a salt it's usually smaller, and in an alloy it also counts how the atoms share the space.", "Our own script averages the atoms' charges, and gives any maximum of the density on a bond between two like atoms of a non-metal or metalloid to those atoms.", "The remaining notes are on the crystal's structure and ground state.", "A crystal with this formula and space group has been made, but this one began from another, predicted structure, and needn't have the same arrangement of atoms.", "In our tests on thirteen oxides of pentavalent V, the gap in r²SCAN was from 13% narrower than the measured one to 30% wider, and more often wider."], "caution": "The crystal's structure or ground state is in some doubt; see the notes after the results.", "structure": {"cell": {"a": 6.844, "b": 7.13, "c": 7.233, "alpha": 88.55, "beta": 63.9, "gamma": 84.57}, "sites": [["Sr", "2i", 0.2142, 0.4235, 0.2256], ["Sr", "2i", 0.2486, 0.8496, 0.8225], ["V", "2i", 0.2193, 0.9405, 0.3467], ["V", "2i", 0.3191, 0.3382, 0.7292], ["O", "2i", 0.0319, 0.9031, 0.6233], ["O", "2i", 0.1496, 0.212, 0.9305], ["O", "2i", 0.1827, 0.4378, 0.599], ["O", "2i", 0.2351, 0.7798, 0.1798], ["O", "2i", 0.3848, 0.1087, 0.2311], ["O", "2i", 0.3891, 0.5122, 0.8412], ["O", "2i", 0.448, 0.8088, 0.4254]], "relaxed_in": "r²SCAN", "starting_structure": "a guess, made by putting other elements into another crystal's structure, and relaxing or resizing it with learned potentials"}, "values": {"mean_charges_e": {"Sr": 1.68, "V": 2.27, "O": -1.13}, "charges_of_unlike_sites_e": {"O1": -1.18, "O2": -1.16, "O3": -1.14, "O4": -1.01, "O5": -1.06, "O6": -1.17, "O7": -1.16}, "mean_basin_volumes_Å3": {"Sr": 16.7, "V": 7.3, "O": 15.7}}, "ground_state": {"method": "r²SCAN", "program": "our DFT code", "energy_above_hull_meV_per_atom": 14, "magnetic_order": "none"}, "notes_on_the_results": {"notes": ["The remaining notes are on the crystal's structure and ground state.", "The crystal lies 14 meV per atom above another structure of this formula, in space group P4_1."]}, "run_times": {"this_property": ["Our DFT code, r²SCAN single point with Bader charges (22 atoms, 140 k-points): 18 s on 16 vCPUs (AMD EPYC)."]}}